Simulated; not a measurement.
{"series": "Adsorption of oxidants on fluorinated anatase TiO₂(101), with 5.2 terminal F and 5.2 bridging F per nm²", "what_changes": "the oxidant", "about": "These values are gathered from the members' own records, and the series may have further members that aren't given here. A pair of members is compared in the methods that have both. The methods disagree on it if two put it in opposite orders, each by more than any stated margin, and it's otherwise too close to tell if one is within that margin. Signs are counted likewise. A percentage is null where the mean size is within the margin. Agreement between methods doesn't show that they're right.", "quantities": [{"quantity": "adsorption energy, in eV", "methods_and_checks": ["Plane-wave PAW DFT, with one adsorbate in a periodic slab's cell. A learned potential proposed the poses, r²SCAN+rVV10 relaxed the best, and the other functionals took its lowest structure, which they relaxed again on metals and left as it was elsewhere, so another form may be lower in them. Each value is for the lowest structure found in which the adsorbate stays whole, counted from the clean slab and the free adsorbate, and is negative for binding. A member that reacted in every start, or in effect in its lowest structure, is missing. Reactions weren't searched for and no barrier was calculated, so a member with no remark on a lower product may be only metastable too. Members can also differ in their cell, as each one's coverage shows, and unlike surfaces in their slab's thickness and in how fully they're ended."], "members": [{"member": "H2O", "note": "0.9 per nm²; O bonded to the surface's Ti at 2.25 Å, hydrogen-bonded; its class is unchecked against measurements", "r²SCAN+rVV10": -0.39, "rev-vdW-DF2": -0.26, "RPBE-D3": -0.21, "HSE06-D3": -0.21, "ωB97M-V": -0.31}, {"member": "H2O2", "note": "0.9 per nm²; O bonded to the surface's Ti at 2.28 Å, hydrogen-bonded; its class is unchecked against measurements", "r²SCAN+rVV10": -0.44, "rev-vdW-DF2": -0.29, "RPBE-D3": -0.15, "HSE06-D3": -0.23, "ωB97M-V": -0.33}, {"member": "O2", "note": "0.9 per nm²; no bond to the surface; its class is unchecked against measurements", "r²SCAN+rVV10": -0.15, "rev-vdW-DF2": -0.09, "RPBE-D3": -0.09, "HSE06-D3": -0.11, "ωB97M-V": -0.13}, {"member": "O3", "note": "0.9 per nm²; no bond to the surface; its class is unchecked against measurements", "r²SCAN+rVV10": -0.24, "rev-vdW-DF2": -0.15, "RPBE-D3": -0.12, "HSE06-D3": -0.17, "ωB97M-V": -0.21}, {"member": "N2O", "note": "0.9 per nm²; no bond to the surface; its class is unchecked against measurements", "r²SCAN+rVV10": -0.24, "rev-vdW-DF2": -0.16, "RPBE-D3": -0.18, "HSE06-D3": -0.22, "ωB97M-V": -0.23}], "agreement": {"margin": 0.05, "all methods": {"on_each_member's_sign": {"agree": 5, "disagree": 0}, "on_each_pair's_order": {"agree": 3, "disagree": 0, "too_close_to_tell": 7}}, "rev-vdW-DF2 against r²SCAN+rVV10": {"on_each_member's_sign": {"agree": 5, "disagree": 0}, "on_each_pair's_order": {"agree": 8, "disagree": 0, "too_close_to_tell": 2}, "mean_difference": 0.102, "mean_absolute_difference_as_percent_of_the_mean_size": 34.9, "mean_absolute_difference_in_changes_between_members_as_percent_of_their_mean_size": 31.5}, "RPBE-D3 against r²SCAN+rVV10": {"on_each_member's_sign": {"agree": 5, "disagree": 0}, "on_each_pair's_order": {"agree": 4, "disagree": 0, "too_close_to_tell": 6}, "mean_difference": 0.142, "mean_absolute_difference_as_percent_of_the_mean_size": 48.6, "mean_absolute_difference_in_changes_between_members_as_percent_of_their_mean_size": 79.5}, "HSE06-D3 against r²SCAN+rVV10": {"on_each_member's_sign": {"agree": 5, "disagree": 0}, "on_each_pair's_order": {"agree": 5, "disagree": 0, "too_close_to_tell": 5}, "mean_difference": 0.104, "mean_absolute_difference_as_percent_of_the_mean_size": 35.6, "mean_absolute_difference_in_changes_between_members_as_percent_of_their_mean_size": 71.2}, "ωB97M-V against r²SCAN+rVV10": {"on_each_member's_sign": {"agree": 5, "disagree": 0}, "on_each_pair's_order": {"agree": 8, "disagree": 0, "too_close_to_tell": 2}, "mean_difference": 0.05, "mean_absolute_difference_as_percent_of_the_mean_size": 17.1, "mean_absolute_difference_in_changes_between_members_as_percent_of_their_mean_size": 35.6}}}]}